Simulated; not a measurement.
{"title": "Diffusion of Pd through TaSi₂, as an interstitial", "series": ["Guests in TaSi₂, between the sites", "Pd in silicides, between the sites"], "method": "Plane-wave PAW DFT in our DFT code, in a neutral periodic cell of the ideal crystal, of fixed size, at 0 K, with no zero-point energy or spin–orbit coupling. The learned potential PET-OMat-S 1.0 proposed starting structures, and gives none of the values. r²SCAN relaxed them with quicker settings: a 2×2×2 k-mesh, a smearing of 0.2 eV, coarser grids, larger cores for a host's late metals, and plane waves that fade out around 390 eV. r²SCAN's energies are single points at those structures, on a 5×5×5 mesh (interpolated from a coarser one) with that cutoff at 390 eV and a search for lower electronic and magnetic states, and are extrapolated from a smearing of 0.1 eV to none. PBEsol, RPBE and optB86b-vdW gave single points on the coarse mesh, with spin only where r²SCAN has moments and with those structures stretched to each one's own lattice, and take r²SCAN's correction for the mesh. Tantalum has 13 valence electrons.", "search": "The potential found 11 forms and tried 66 paths between them. r²SCAN then made 17 relaxations, screened the saddles that could matter by single points, and made 9 climbing-image elastic bands, from bent starts. No saddle's vibrations were calculated. The search lets the guest push out a host atom that stays near, but adds no other defect to the ideal crystal. This is diffusion through the perfect lattice, while in a real film grain boundaries are often much faster.", "definitions": "The migration barrier is the highest saddle of the lowest path found on which the guest can travel without end, over the defect's lowest form. The highest saddle over the guest's own element is the solution energy plus the barrier. The guest comes from face-centred cubic Pd. A relaxation volume is by how much the defect would swell the crystal at a fixed shape (which the bulk modulus also assumes), and directions are on the conventional cell's three axes.", "known_errors": "Interstitials' barriers in compounds haven't been checked against measurements. In tests, a final mesh 1.6 times as dense moved 9 barriers by 0.01 eV on average (0.4% of their size, and 0.03 eV at most), and 21 vacancies' formation energies by 0.03 eV on average (1.4% of their size, and 0.13 eV at most). Cells of twice the size moved 14 barriers by 0.09 eV on average (3.0% of their size, and 0.39 eV at most), and 12 vacancies' formation energies by 0.07 eV on average (2.3% of their size, and 0.29 eV at most). VASP in our DFT code's place moved 7 barriers by 0.01 eV on average (0.3% of their size, and 0.02 eV at most), and 4 vacancies' formation energies by 0.01 eV on average (0.3% of their size, and 0.02 eV at most). The search can miss a lower path or form. Of 53 routes that a test searched again, twice as hard and with other potentials, 4 ended with a saddle or a resting form over 0.1 eV lower, and 2 with one that much higher, by up to 23% of the barrier. ", "host": {"name": "TaSi₂", "structure": "CrSi₂ type", "space_group": "P6_222 (180)", "r²SCAN lattice constants, Å": [4.777, 4.777, 6.556], "r²SCAN bulk modulus, GPa": 196, "supercell": "162 sites, at least 13.11 Å from their images", "formation energy, eV per atom": {"r²SCAN": -0.46, "PBEsol": -0.58, "RPBE": -0.44, "optB86b-vdW": -0.45}, "r²SCAN mean Bader charges, e": {"Ta": 0.94, "Si": -0.47}, "r²SCAN chemical potentials, in eV from the pure elements'": {"Ta-rich": {"Ta": 0.0, "Si": -0.69}, "Si-rich": {"Ta": -1.38, "Si": 0.0}}}, "values": {"migration barrier, eV": {"r²SCAN": 1.48, "PBEsol": 1.41, "RPBE": 1.35, "optB86b-vdW": 1.41}, "solution energy, eV": {"r²SCAN": 3.09, "PBEsol": 3.03, "RPBE": 2.94, "optB86b-vdW": 2.91}, "highest saddle over the guest's own element, eV": {"r²SCAN": 4.57, "PBEsol": 4.44, "RPBE": 4.29, "optB86b-vdW": 4.32}, "directions": "That barrier is for travel along [1 0 0] or any equivalent.", "migration barrier in all three dimensions, eV": {"r²SCAN": 1.74, "PBEsol": 1.76, "RPBE": 1.63, "optB86b-vdW": 1.68}, "agreement": "r²SCAN, PBEsol, RPBE and optB86b-vdW put the migration barrier from 1.35 to 1.48 eV, a spread of 9% of r²SCAN's value."}, "rates": {"about": "Each is log₁₀ of a rate in s⁻¹, as ν exp(−E/kT) with that functional's energy. ν is 3.5 THz, the frequency in a sine-shaped well of the limiting hop's r²SCAN height, length and mass. That leaves out the entropy and the number of equivalent hops, which can add two or more decades, and an error of 0.1 eV is 0.75 decades at 400 °C.", "one interstitial's passages over the highest saddle": {"100 °C": {"r²SCAN": -7.4, "PBEsol": -6.5, "RPBE": -5.7, "optB86b-vdW": -6.5}, "400 °C": {"r²SCAN": 1.5, "PBEsol": 2.0, "RPBE": 2.4, "optB86b-vdW": 2.0}, "800 °C": {"r²SCAN": 5.6, "PBEsol": 5.9, "RPBE": 6.2, "optB86b-vdW": 5.9}}}, "the lowest form, in r²SCAN": {"form": "The guest lies off the sites, 1.7 Å from the nearest.", "guest's nearest atoms' distances, Å": {"Si": [2.2, 2.2, 2.2, 2.2], "Ta": [2.72, 2.72, 2.73, 2.73]}, "guest's Bader charge, e": -2.33, "guest's Bader volume, Å³": 19.1, "guest's moment, μB": 0.0, "relaxation volume, Å³": 24.5, "atoms around the guest (x y z from it, Å)": "Si -1.36 1.07 -1.35; Si 1.36 -1.07 -1.35; Si 1.36 1.08 1.35; Si -1.36 -1.08 1.35; Ta -1.20 2.17 1.13; Ta 1.20 -2.17 1.13; Ta 1.20 2.17 -1.14; Ta -1.20 -2.17 -1.14"}, "the highest saddle, in r²SCAN": {"on a hop in which": "the guest moves 2.39 Å", "guest's nearest atoms' distances, Å": {"Si": [2.18, 2.29, 2.38, 2.59], "Ta": [2.59, 2.67, 2.84]}, "guest's moment, μB": 0.0, "relaxation volume, Å³": 21.5, "atoms around the guest (x y z from it, Å)": "Si 1.27 -1.17 1.34; Si -1.28 0.22 -1.89; Si 0.19 2.31 0.52; Ta -2.36 0.93 0.51; Si 1.35 1.47 -1.66; Ta 1.50 -1.29 -1.79; Ta 2.64 0.89 0.53; Si -2.16 -1.92 0.46; Ta -0.98 -1.20 2.69; Si -0.96 1.51 2.64; Si 1.34 0.42 2.91; Si -1.04 -2.61 -1.69; Ta 0.21 -3.35 0.48"}, "path": {"about": "Energies here are r²SCAN's with the quicker settings, over form A, which is the lowest with the final ones. These hops can be repeated without end, and each round advances the guest by 4.78 Å along [1 0 0] on average.", "forms": {"A": {"energy, eV": 0.0, "form": "The guest lies off the sites, 1.7 Å from the nearest."}, "B": {"energy, eV": 0.07, "form": "The guest lies off the sites, 1.78 Å from the nearest."}}, "hops": [{"from": "A", "to": "B", "in which": "the guest moves 2.39 Å", "top, eV": 1.52}, {"from": "B", "to": "A", "in which": "the guest moves 2.39 Å", "top, eV": 1.52}]}, "run_times": ["r²SCAN relaxation of the perfect supercell, in our DFT code (162 atoms): 145 s on 16 vCPUs (AMD EPYC).", "r²SCAN single points at the full cutoff, on the fine mesh with a search for lower electronic states, and on the coarse mesh, in our DFT code, 5 runs (162 to 163 atoms): 361 to 789 s each on 32 vCPUs (AMD EPYC, Intel Xeon).", "single points in PBEsol, RPBE, optB86b-vdW, in our DFT code, 2 runs (162 to 163 atoms): 196 to 1,013 s each on 8 vCPUs (AMD EPYC).", "relaxations of a reference crystal or molecule in each functional, in our DFT code, 8 runs (1 to 9 atoms): 5 to 43 s each on 8 vCPUs (AMD EPYC, Intel Xeon).", "a search for forms and paths with the learned potential PET-OMat-S 1.0, which only proposes structures (163 atoms): 1,592 s on 8 vCPUs (AMD EPYC).", "a stretch of the search for the lowest path, which is many r²SCAN relaxations and elastic bands, in our DFT code, 5 runs (163 atoms): 830 to 3,411 s each on 16 vCPUs (AMD EPYC, Intel Xeon)."]}